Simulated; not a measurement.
{"series": "Ideal strengths of hexagonal-diamond Si", "what_changes": "the load", "about": "These values are gathered from the members' own records, and the series may have further members that aren't given here. A pair of members is compared in the methods that have both. The methods disagree on it if two put it in opposite orders, each by more than any stated margin, and it's otherwise too close to tell if one is within that margin. Signs are counted likewise. A percentage is null where the mean size is within the margin. Agreement between methods doesn't show that they're right.", "quantities": [{"quantity": "the peak stress, in GPa", "methods_and_checks": [{"for": ["tension along [0 0 0 1]", "tension along [1 0 -1 0]", "tension along [2 -1 -1 0]"], "about": "The ideal strength is the first peak of the true stress against the engineering strain, along a path that keeps the cell's periodicity and the symmetry that the load leaves. It is an upper bound for a crystal with no defects, and real ones usually fail far below it. Each functional followed its own path in VASP 6.6.1 (a patched build), but any value of HSE06's is an estimate from a single point. On the cases calculated so far, the main method missed its check against published measurements, most of them taken from abstracts or at second hand: the limit in tension should be at least the strength of the best whiskers, nanowires and sheets, and was 2.4 times that at the median of 31 axes. But it was over 10% below in 5, mostly fcc metals along [1 1 0], whose measurements are themselves doubtful. Over all, the order was right in 84% of the pairs whose measurements differ by over 30%."}, {"for": ["shear on (0 0 0 1) along [1 -1 0 0]", "shear on (0 0 0 1) along [2 -1 -1 0]", "shear on (1 0 -1 0) along [-1 2 -1 0]"], "about": "The ideal strength is the first peak of the true stress against the engineering strain, along a path that keeps the cell's periodicity and the symmetry that the load leaves. It is an upper bound for a crystal with no defects, and real ones usually fail far below it. Each functional followed its own path in VASP 6.6.1 (a patched build), but any value of HSE06's is an estimate from a single point. On the cases calculated so far, the main method missed its check against published measurements, most of them taken from abstracts or at second hand: a crystal's lowest limit in shear differed from the stress at an indenter's first pop-in by 38% (1.9 GPa) at the median of 22 crystals, and was the higher in 12, and the order was right in 83% of the pairs whose measurements differ by over 30%."}], "members": [{"member": "tension along [0 0 0 1]", "r2SCAN": 21.4, "PBEsol": 20.4, "RPBE": 18.5, "HSE06": 23.2}, {"member": "tension along [1 0 -1 0]", "r2SCAN": 21.7, "PBEsol": 18.5, "RPBE": 18.8, "HSE06": 24.1}, {"member": "tension along [2 -1 -1 0]", "r2SCAN": 22.3, "PBEsol": 17.8, "RPBE": 19.3, "HSE06": 23.3}, {"member": "shear on (0 0 0 1) along [1 -1 0 0]", "r2SCAN": 10.3, "PBEsol": 7.7, "RPBE": 8.7, "HSE06": 11.0}, {"member": "shear on (0 0 0 1) along [2 -1 -1 0]", "r2SCAN": 10.0, "PBEsol": 7.59, "RPBE": 8.63, "HSE06": 11.5}, {"member": "shear on (1 0 -1 0) along [-1 2 -1 0]", "r2SCAN": 11.2, "PBEsol": 8.34, "RPBE": 9.5, "HSE06": 11.2}], "agreement": {"margin": 0.2, "all methods": {"on_each_member's_sign": {"agree": 6, "disagree": 0}, "on_each_pair's_order": {"agree": 9, "disagree": 5, "too_close_to_tell": 1}}, "PBEsol against r2SCAN": {"on_each_member's_sign": {"agree": 6, "disagree": 0}, "on_each_pair's_order": {"agree": 11, "disagree": 3, "too_close_to_tell": 1}, "mean_difference": -2.76, "mean_absolute_difference_as_percent_of_the_mean_size": 17.1, "mean_absolute_difference_in_changes_between_members_as_percent_of_their_mean_size": 19.0}, "RPBE against r2SCAN": {"on_each_member's_sign": {"agree": 6, "disagree": 0}, "on_each_pair's_order": {"agree": 14, "disagree": 0, "too_close_to_tell": 1}, "mean_difference": -2.24, "mean_absolute_difference_as_percent_of_the_mean_size": 13.9, "mean_absolute_difference_in_changes_between_members_as_percent_of_their_mean_size": 12.5}, "HSE06 against r2SCAN": {"on_each_member's_sign": {"agree": 6, "disagree": 0}, "on_each_pair's_order": {"agree": 10, "disagree": 3, "too_close_to_tell": 2}, "mean_difference": 1.23, "mean_absolute_difference_as_percent_of_the_mean_size": 7.6, "mean_absolute_difference_in_changes_between_members_as_percent_of_their_mean_size": 14.9}}}, {"quantity": "the strain at the peak, in per cent", "methods_and_checks": [{"for": ["tension along [0 0 0 1]", "tension along [1 0 -1 0]", "tension along [2 -1 -1 0]"], "about": "The ideal strength is the first peak of the true stress against the engineering strain, along a path that keeps the cell's periodicity and the symmetry that the load leaves. It is an upper bound for a crystal with no defects, and real ones usually fail far below it. Each functional followed its own path in VASP 6.6.1 (a patched build), but any value of HSE06's is an estimate from a single point. On the cases calculated so far, the main method missed its check against published measurements, most of them taken from abstracts or at second hand: the limit in tension should be at least the strength of the best whiskers, nanowires and sheets, and was 2.4 times that at the median of 31 axes. But it was over 10% below in 5, mostly fcc metals along [1 1 0], whose measurements are themselves doubtful. Over all, the order was right in 84% of the pairs whose measurements differ by over 30%."}, {"for": ["shear on (0 0 0 1) along [1 -1 0 0]", "shear on (0 0 0 1) along [2 -1 -1 0]", "shear on (1 0 -1 0) along [-1 2 -1 0]"], "about": "The ideal strength is the first peak of the true stress against the engineering strain, along a path that keeps the cell's periodicity and the symmetry that the load leaves. It is an upper bound for a crystal with no defects, and real ones usually fail far below it. Each functional followed its own path in VASP 6.6.1 (a patched build), but any value of HSE06's is an estimate from a single point. On the cases calculated so far, the main method missed its check against published measurements, most of them taken from abstracts or at second hand: a crystal's lowest limit in shear differed from the stress at an indenter's first pop-in by 38% (1.9 GPa) at the median of 22 crystals, and was the higher in 12, and the order was right in 83% of the pairs whose measurements differ by over 30%."}], "members": [{"member": "tension along [0 0 0 1]", "r2SCAN": 17.5, "PBEsol": 17.5, "RPBE": 17.5}, {"member": "tension along [1 0 -1 0]", "r2SCAN": 22.5, "PBEsol": 20.0, "RPBE": 22.5}, {"member": "tension along [2 -1 -1 0]", "r2SCAN": 25.0, "PBEsol": 19.1, "RPBE": 22.5}, {"member": "shear on (0 0 0 1) along [1 -1 0 0]", "r2SCAN": 28.0, "PBEsol": 24.5, "RPBE": 24.5}, {"member": "shear on (0 0 0 1) along [2 -1 -1 0]", "r2SCAN": 24.5, "PBEsol": 23.0, "RPBE": 24.5}, {"member": "shear on (1 0 -1 0) along [-1 2 -1 0]", "r2SCAN": 24.5, "PBEsol": 21.0, "RPBE": 24.5}], "agreement": {"margin": 2.0, "all methods": {"on_each_member's_sign": {"agree": 6, "disagree": 0}, "on_each_pair's_order": {"agree": 4, "disagree": 0, "too_close_to_tell": 11}}, "PBEsol against r2SCAN": {"on_each_member's_sign": {"agree": 6, "disagree": 0}, "on_each_pair's_order": {"agree": 7, "disagree": 0, "too_close_to_tell": 8}, "mean_difference": -2.82, "mean_absolute_difference_as_percent_of_the_mean_size": 11.9, "mean_absolute_difference_in_changes_between_members_as_percent_of_their_mean_size": 60.8}, "RPBE against r2SCAN": {"on_each_member's_sign": {"agree": 6, "disagree": 0}, "on_each_pair's_order": {"agree": 5, "disagree": 0, "too_close_to_tell": 10}, "mean_difference": -1.0, "mean_absolute_difference_as_percent_of_the_mean_size": 4.2, "mean_absolute_difference_in_changes_between_members_as_percent_of_their_mean_size": 41.7}}}]}